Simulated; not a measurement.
{"material": "Pnma Sr₂Ge(001) on P4/nmm WO₃(001)", "family": "junctions of semiconductors and insulators", "design": {"substrate": "WO3", "film": "Sr2Ge", "fit": 1}, "method": "One abrupt interface between two stoichiometric slabs in vacuum, at 0 K, with the film strained to the substrate. Indices are on the axes of each space group's standard setting. Each crystal was relaxed beforehand in r²SCAN+rVV10 in VASP. The learned potential PET-MAD ranked its faces and endings, and with D3 chose the arrangement, and but for magnetic metals and some other magnets set the film's thinning and inner displacements and each slab's far face, which DFT holds as they are. r²SCAN+rVV10 in our DFT code (PAW, 480 eV, dipole correction) relaxed up to 6 Å on each side of the interface, and the same atoms of each slab alone, for up to three pairs of endings. The values are those of the pair with the highest work of separation less the cost of its two cuts, which is the potential's less what the bare slabs gain in DFT. Band edges are those of the unstrained bulk crystals in HSE06, plus any spin–orbit shift from r²SCAN in VASP, lined up by the atoms' potentials in each slab's middle, and followed to the interface along any field there.", "check_against_measurements": {"summary": "The valence offsets were compared with published measurements on 103 pairs, whatever face was measured, and the conduction offsets on 40, many of them derived from measured gaps. They were 0.91 and 0.93 eV off (root mean square). Half of the valence offsets were within 0.38 eV, but 19 missed by over 1 eV, and the worst by 3.9 eV. Sorted afterwards, those with a face that is said to be made neutral by a partly filled plane, or with a warning of a field, did no better than predicting no change, and those with a gap of over 6 eV were about 1.2 eV off. The work and the dipole are unchecked. About a fifth of the library was added after this comparison: most of its magnets, ordered alloys and semimetals, every crystal of over 24 atoms, and those with Pr, Nd or a noble gas.", "properties": {"valence offset": {"bar": "missed, with a mean error in a change of 0.92 eV, against a bar of 0.35 and 1.76 for predicting no change", "least_change_taken_as_resolved": "0.95 eV"}, "conduction offset": {"bar": "missed, with a mean error in a change of 0.70 eV, against a bar of 0.35 and 1.42 for predicting no change", "least_change_taken_as_resolved": "0.95 eV"}}}, "warnings": ["Nothing tests how far the two crystals would react in time, or whether this interface could be grown. Other faces, endings or oxygen contents can give very different values."], "caution": "Some of these results are doubtful; see the notes after them.", "substrate": {"formula": "WO3", "space_group": "P4/nmm", "lattice_lengths_A": [5.302, 5.302, 3.92], "face": "(001)", "cells_in_the_ending": 1, "outer_planes_before_relaxing": "O, WO₄ at 2.0 Å, W at 2.3 Å (the cut goes through a plane of O₂, and leaves it partly filled, with O)", "on_the_relaxed_bare_face": "each element's outermost atom lies at a depth of 0.0 Å for O and 1.7 Å for W", "hse06_gap_eV": 1.66, "r2scan_rvv10_gap_without_spin_orbit_coupling_eV": 0.94, "spin_orbit_coupling_included": true, "bare_ionisation_energy_eV": 8.55, "bare_electron_affinity_eV": 6.88}, "film": {"formula": "Sr2Ge", "space_group": "Pnma", "lattice_lengths_A": [8.11, 5.14, 9.569], "face": "(001)", "cells_in_the_ending": 1, "outer_planes_before_relaxing": "Sr, SrGe at 0.8 Å, SrGe at 2.5 Å", "on_the_relaxed_bare_face": "each element's outermost atom lies at a depth of 0.0 Å for Sr and 0.8 Å for Ge", "note": "The lattice lengths are the unstrained crystal's, and the bare levels the strained film's.", "hse06_gap_eV": 0.78, "r2scan_rvv10_gap_without_spin_orbit_coupling_eV": 0.64, "spin_orbit_coupling_included": true, "bare_ionisation_energy_eV": 2.71, "bare_electron_affinity_eV": 1.93}, "fit": "2 cells of Sr₂Ge(001) on 3 of WO₃(001), with [010] along [100], in 84.3 Å² and 204 atoms; the film is strained by +3.2% and −1.9% in the plane and −0.4% along its normal", "values": {"valence_offset_eV": 2.07, "conduction_offset_eV": 1.19, "work_of_separation_J_per_m2": 1.96, "shortest_distance_across_A": 1.92, "interface_dipole_eV": -3.77, "alignment": "a broken gap (type III), with the lower conduction edge in WO₃ and the higher valence edge in Sr₂Ge"}, "standard_errors": {"valence_offset_eV": 0.2, "conduction_offset_eV": 0.2, "interface_dipole_eV": 0.2}, "definitions": {"valence_offset_eV": "The film's valence edge less the substrate's.", "conduction_offset_eV": "The film's conduction edge less the substrate's.", "work_of_separation_J_per_m2": "The energy to part the interface into two relaxed slabs, with the film still strained.", "shortest_distance_across_A": "The shortest distance between an atom of the substrate and one of the film.", "interface_dipole_eV": "How far joining raises the film's levels against the substrate's, from where a common vacuum level puts them.", "standard_errors": "Rough allowances for tied endings, a field in a slab, charge in r²SCAN's bands or a semimetal's gap on the k-mesh. They aren't statistical, and leave out the method's own error."}, "search": ["the learned potential PET-MAD, with D3's dispersion, relaxed 32 placings, and has a work of separation of 1.98 J/m² for this one", "WO₃ ends, before relaxing and in one cell of its face, in O, WO₄ at 2.0 Å, W at 2.3 Å (the cut goes through a plane of O₂, and leaves it partly filled, with O)", "Sr₂Ge ends, before relaxing and in one cell of its face, in Sr, SrGe at 0.8 Å, SrGe at 2.5 Å"], "other_endings": [], "bonding": "shortest distance across 1.92 Å (Ge–O, the film's atom first); contacts within 1.17 times their covalent radii and 0.7 Å of both atoms' shortest: Ge–O 1.2 per nm² at 1.92 Å, Sr–O 30.8 per nm² at 2.41–3.04 Å", "structure": {"cell_A": [[5.302, 0.0, 0.0], [0.0, 15.907, 0.0], [0.0, 0.0, 60.48]], "symbols": "O W O O O O W O O W O O O O W O O W O O O O W O O W O O O O W O O W O O O O W O O W O O O O W O O W O O O O W O O W O O O O W O O W O O O O W O O W O O O O W O O W O O O O W O O W O O O O W O O W O O O O W O O W O O O O W O O W O O O O W O O W O O O O W O O W O O O O W O O W O O O O W O Sr Ge Sr Sr Ge Sr Sr Ge Sr Sr Ge Sr Sr Ge Sr Sr Ge Sr Sr Ge Sr Sr Ge Sr Sr Ge Sr Sr Ge Sr Sr Ge Sr Sr Ge Sr Sr Ge Sr Sr Ge Sr Sr Ge Sr Sr Ge Sr Sr Ge Sr Sr Ge Sr Sr Ge Sr Sr Ge Sr", "substrate_atoms": 144, "positions_from_the_learned_potential_A": [[5.3, 2.65, 7.01], [0.01, 2.65, 8.7], [3.95, 1.3, 8.97], [1.35, 1.3, 8.97], [1.35, 4.01, 8.96], [3.94, 4.0, 8.96], [2.66, 0.0, 9.39], [5.3, 2.66, 11.02], [2.65, 15.9, 11.1], [0.0, 2.65, 12.77], [3.98, 1.33, 13.03], [1.33, 1.33, 13.03], [1.33, 3.98, 13.03], [3.98, 3.98, 13.03], [2.65, 0.0, 13.29], [0.0, 2.65, 14.94], [2.65, 0.0, 15.04], [0.0, 2.65, 16.69], [3.98, 1.33, 16.95], [1.33, 1.33, 16.95], [1.33, 3.98, 16.95], [3.98, 3.98, 16.95], [2.65, 0.0, 17.21], [0.0, 2.65, 18.86], [2.65, 0.0, 18.96], [0.0, 2.65, 20.61], [3.98, 1.33, 20.87], [1.33, 1.33, 20.87], [1.33, 3.98, 20.87], [3.98, 3.98, 20.87], [2.65, 0.0, 21.13], [0.0, 2.65, 22.78], [2.65, 0.0, 22.88], [0.0, 2.65, 24.53], [3.98, 1.33, 24.79], [1.33, 1.33, 24.79], [1.33, 3.98, 24.79], [3.98, 3.98, 24.79], [2.65, 15.9, 24.89], [5.3, 2.66, 26.68], [2.66, 15.8, 26.89], [0.01, 2.66, 28.38], [4.08, 1.26, 28.84], [1.37, 1.4, 28.76], [1.24, 4.05, 28.85], [3.96, 3.92, 28.79], [2.63, 15.86, 28.76], [2.61, 0.1, 30.73], [5.3, 7.95, 7.01], [0.01, 7.96, 8.7], [3.95, 6.6, 8.97], [1.35, 6.6, 8.97], [1.35, 9.31, 8.96], [3.94, 9.3, 8.96], [2.66, 5.3, 9.39], [5.3, 7.96, 11.02], [2.65, 5.3, 11.1], [0.0, 7.95, 12.77], [3.98, 6.63, 13.03], [1.33, 6.63, 13.03], [1.33, 9.28, 13.03], [3.98, 9.28, 13.03], [2.65, 5.3, 13.29], [0.0, 7.95, 14.94], [2.65, 5.3, 15.04], [0.0, 7.95, 16.69], [3.98, 6.63, 16.95], [1.33, 6.63, 16.95], [1.33, 9.28, 16.95], [3.98, 9.28, 16.95], [2.65, 5.3, 17.21], [0.0, 7.95, 18.86], [2.65, 5.3, 18.96], [0.0, 7.95, 20.61], [3.98, 6.63, 20.87], [1.33, 6.63, 20.87], [1.33, 9.28, 20.87], [3.98, 9.28, 20.87], [2.65, 5.3, 21.13], [0.0, 7.95, 22.78], [2.65, 5.3, 22.88], [0.0, 7.95, 24.53], [3.98, 6.63, 24.79], [1.33, 6.63, 24.79], [1.33, 9.28, 24.79], [3.98, 9.28, 24.79], [2.65, 5.31, 24.93], [0.15, 7.97, 26.68], [2.68, 5.38, 26.87], [0.04, 8.04, 28.39], [4.19, 6.64, 29.0], [1.41, 6.78, 28.92], [1.21, 9.34, 29.1], [3.91, 9.18, 28.59], [2.7, 5.42, 28.8], [2.69, 5.19, 30.66], [5.3, 13.26, 7.01], [0.01, 13.26, 8.7], [3.95, 11.9, 8.97], [1.35, 11.9, 8.97], [1.35, 14.61, 8.96], [3.94, 14.6, 8.96], [2.66, 10.61, 9.39], [5.3, 13.26, 11.02], [2.65, 10.6, 11.1], [0.0, 13.26, 12.77], [3.98, 11.93, 13.03], [1.33, 11.93, 13.03], [1.33, 14.58, 13.03], [3.98, 14.58, 13.03], [2.65, 10.6, 13.29], [0.0, 13.26, 14.94], [2.65, 10.6, 15.04], [0.0, 13.26, 16.69], [3.98, 11.93, 16.95], [1.33, 11.93, 16.95], [1.33, 14.58, 16.95], [3.98, 14.58, 16.95], [2.65, 10.6, 17.21], [0.0, 13.26, 18.86], [2.65, 10.6, 18.96], [0.0, 13.26, 20.61], [3.98, 11.93, 20.87], [1.33, 11.93, 20.87], [1.33, 14.58, 20.87], [3.98, 14.58, 20.87], [2.65, 10.6, 21.13], [0.0, 13.26, 22.78], [2.65, 10.6, 22.88], [0.0, 13.26, 24.53], [3.98, 11.93, 24.79], [1.33, 11.93, 24.79], [1.33, 14.58, 24.79], [3.98, 14.58, 24.79], [2.64, 10.6, 24.89], [0.08, 13.48, 26.69], [2.5, 10.52, 26.79], [5.27, 13.2, 28.37], [4.04, 11.84, 28.37], [1.39, 12.04, 28.79], [1.16, 14.59, 29.06], [3.9, 14.37, 29.08], [2.66, 10.59, 28.65], [3.15, 10.83, 30.55], [4.82, 12.38, 53.47], [2.17, 13.97, 52.65], [2.17, 9.1, 52.83], [4.82, 14.88, 51.06], [4.82, 10.11, 51.07], [2.17, 12.07, 50.22], [2.17, 8.16, 48.8], [4.82, 14.01, 48.04], [4.82, 10.8, 47.9], [2.17, 13.26, 46.35], [2.17, 10.05, 46.21], [4.82, 15.9, 45.44], [4.82, 11.93, 44.04], [2.17, 14.03, 43.28], [2.17, 9.28, 43.14], [4.83, 14.78, 41.58], [4.83, 10.03, 41.44], [2.18, 12.13, 40.68], [2.17, 8.16, 39.28], [4.82, 14.01, 38.51], [4.82, 10.8, 38.37], [2.17, 13.26, 36.83], [2.17, 10.05, 36.68], [4.98, 0.05, 35.82], [4.62, 12.3, 34.36], [1.87, 14.04, 33.93], [2.08, 9.53, 32.25], [5.18, 15.75, 30.88], [4.78, 11.35, 31.52], [2.37, 13.24, 30.88], [4.82, 4.42, 53.47], [2.17, 6.01, 52.65], [2.17, 1.14, 52.83], [4.82, 6.93, 51.06], [4.82, 2.15, 51.07], [2.17, 4.12, 50.22], [2.17, 0.2, 48.8], [4.82, 6.06, 48.04], [4.82, 2.85, 47.9], [2.17, 5.3, 46.35], [2.17, 2.1, 46.21], [4.82, 7.95, 45.44], [4.82, 3.98, 44.04], [2.17, 6.07, 43.28], [2.17, 1.33, 43.14], [4.83, 6.83, 41.58], [4.83, 2.08, 41.44], [2.18, 4.18, 40.68], [2.17, 0.2, 39.28], [4.82, 6.06, 38.51], [4.82, 2.85, 38.37], [2.17, 5.3, 36.83], [2.17, 2.1, 36.68], [4.79, 8.14, 35.62], [4.83, 4.23, 34.69], [2.15, 6.88, 34.12], [2.41, 1.09, 33.48], [0.07, 5.37, 30.96], [5.2, 2.52, 32.34], [2.64, 2.71, 30.57]], "relaxed_positions_A": [[5.3, 2.65, 7.01], [0.01, 2.65, 8.7], [3.95, 1.3, 8.97], [1.35, 1.3, 8.97], [1.35, 4.01, 8.96], [3.94, 4.0, 8.96], [2.66, 0.0, 9.39], [5.3, 2.66, 11.02], [2.65, 15.9, 11.1], [0.0, 2.65, 12.77], [3.98, 1.33, 13.03], [1.33, 1.33, 13.03], [1.33, 3.98, 13.03], [3.98, 3.98, 13.03], [2.65, 0.0, 13.29], [0.0, 2.65, 14.94], [2.65, 0.0, 15.04], [0.0, 2.65, 16.69], [3.98, 1.33, 16.95], [1.33, 1.33, 16.95], [1.33, 3.98, 16.95], [3.98, 3.98, 16.95], [2.65, 0.0, 17.21], [0.0, 2.65, 18.86], [2.65, 0.0, 18.96], [0.0, 2.65, 20.61], [3.98, 1.33, 20.87], [1.33, 1.33, 20.87], [1.33, 3.98, 20.87], [3.98, 3.98, 20.87], [2.65, 0.0, 21.13], [0.0, 2.65, 22.78], [2.65, 0.0, 22.88], [0.0, 2.65, 24.53], [3.98, 1.33, 24.79], [1.33, 1.33, 24.79], [1.33, 3.98, 24.79], [3.98, 3.98, 24.79], [2.65, 15.9, 24.94], [5.33, 2.64, 26.69], [2.66, 15.82, 26.89], [0.01, 2.68, 28.41], [4.08, 1.28, 28.84], [1.38, 1.41, 28.8], [1.24, 4.08, 28.86], [3.96, 3.94, 28.74], [2.64, 15.89, 28.79], [2.63, 0.12, 30.73], [5.3, 7.95, 7.01], [0.01, 7.96, 8.7], [3.95, 6.6, 8.97], [1.35, 6.6, 8.97], [1.35, 9.31, 8.96], [3.94, 9.3, 8.96], [2.66, 5.3, 9.39], [5.3, 7.96, 11.02], [2.65, 5.3, 11.1], [0.0, 7.95, 12.77], [3.98, 6.63, 13.03], [1.33, 6.63, 13.03], [1.33, 9.28, 13.03], [3.98, 9.28, 13.03], [2.65, 5.3, 13.29], [0.0, 7.95, 14.94], [2.65, 5.3, 15.04], [0.0, 7.95, 16.69], [3.98, 6.63, 16.95], [1.33, 6.63, 16.95], [1.33, 9.28, 16.95], [3.98, 9.28, 16.95], [2.65, 5.3, 17.21], [0.0, 7.95, 18.86], [2.65, 5.3, 18.96], [0.0, 7.95, 20.61], [3.98, 6.63, 20.87], [1.33, 6.63, 20.87], [1.33, 9.28, 20.87], [3.98, 9.28, 20.87], [2.65, 5.3, 21.13], [0.0, 7.95, 22.78], [2.65, 5.3, 22.88], [0.0, 7.95, 24.53], [3.98, 6.63, 24.79], [1.33, 6.63, 24.79], [1.33, 9.28, 24.79], [3.98, 9.28, 24.79], [2.65, 5.31, 24.95], [0.19, 7.95, 26.7], [2.66, 5.39, 26.87], [0.04, 8.05, 28.41], [4.18, 6.66, 28.98], [1.4, 6.8, 28.97], [1.23, 9.32, 29.18], [3.92, 9.19, 28.53], [2.69, 5.43, 28.79], [2.73, 5.22, 30.64], [5.3, 13.26, 7.01], [0.01, 13.26, 8.7], [3.95, 11.9, 8.97], [1.35, 11.9, 8.97], [1.35, 14.61, 8.96], [3.94, 14.6, 8.96], [2.66, 10.61, 9.39], [5.3, 13.26, 11.02], [2.65, 10.6, 11.1], [0.0, 13.26, 12.77], [3.98, 11.93, 13.03], [1.33, 11.93, 13.03], [1.33, 14.58, 13.03], [3.98, 14.58, 13.03], [2.65, 10.6, 13.29], [0.0, 13.26, 14.94], [2.65, 10.6, 15.04], [0.0, 13.26, 16.69], [3.98, 11.93, 16.95], [1.33, 11.93, 16.95], [1.33, 14.58, 16.95], [3.98, 14.58, 16.95], [2.65, 10.6, 17.21], [0.0, 13.26, 18.86], [2.65, 10.6, 18.96], [0.0, 13.26, 20.61], [3.98, 11.93, 20.87], [1.33, 11.93, 20.87], [1.33, 14.58, 20.87], [3.98, 14.58, 20.87], [2.65, 10.6, 21.13], [0.0, 13.26, 22.78], [2.65, 10.6, 22.88], [0.0, 13.26, 24.53], [3.98, 11.93, 24.79], [1.33, 11.93, 24.79], [1.33, 14.58, 24.79], [3.98, 14.58, 24.79], [2.64, 10.6, 24.91], [0.07, 13.43, 26.68], [2.49, 10.53, 26.79], [5.27, 13.2, 28.38], [4.0, 11.88, 28.41], [1.34, 12.02, 28.82], [1.19, 14.58, 29.03], [3.93, 14.41, 29.09], [2.63, 10.58, 28.66], [3.18, 10.75, 30.51], [4.72, 12.34, 53.4], [2.07, 13.93, 52.59], [2.07, 9.06, 52.77], [4.72, 14.84, 50.99], [4.72, 10.07, 51.01], [2.07, 12.03, 50.16], [2.07, 8.12, 48.74], [4.72, 13.97, 47.97], [4.72, 10.76, 47.83], [2.07, 13.22, 46.28], [2.07, 10.01, 46.14], [4.71, 15.87, 45.37], [4.72, 11.89, 43.98], [2.07, 13.99, 43.21], [2.07, 9.24, 43.07], [4.72, 14.74, 41.51], [4.72, 9.99, 41.37], [2.07, 12.09, 40.61], [2.07, 8.12, 39.21], [4.72, 13.97, 38.45], [4.72, 10.76, 38.3], [2.07, 13.22, 36.76], [2.07, 10.01, 36.61], [4.91, -0.01, 35.79], [4.48, 12.21, 34.4], [1.72, 14.02, 33.84], [1.97, 9.28, 31.97], [5.24, 15.76, 30.89], [4.71, 11.26, 31.55], [2.41, 13.18, 30.85], [4.72, 4.39, 53.4], [2.07, 5.98, 52.59], [2.07, 1.11, 52.77], [4.72, 6.89, 50.99], [4.72, 2.11, 51.01], [2.07, 4.08, 50.16], [2.07, 0.16, 48.74], [4.72, 6.02, 47.97], [4.72, 2.81, 47.83], [2.07, 5.26, 46.28], [2.07, 2.06, 46.14], [4.71, 7.91, 45.37], [4.72, 3.94, 43.98], [2.07, 6.03, 43.21], [2.07, 1.29, 43.07], [4.72, 6.79, 41.51], [4.72, 2.04, 41.37], [2.07, 4.14, 40.61], [2.07, 0.16, 39.21], [4.72, 6.02, 38.45], [4.72, 2.81, 38.3], [2.07, 5.26, 36.76], [2.07, 2.06, 36.61], [4.66, 8.1, 35.49], [4.73, 4.22, 34.58], [1.97, 6.68, 33.96], [2.41, 1.08, 33.44], [0.08, 5.49, 30.93], [5.25, 2.57, 32.2], [2.64, 2.75, 30.57]], "largest_force_eV_per_A": 0.042}, "notes_on_the_results": {"warnings": ["The slab of WO₃ carries a field, by which its levels are put 0.27 eV lower at the interface than in its middle. The values are less sure for that.", "WO₃'s bare levels, and so the dipole, are those of its partly filled plane, and may be far from a real surface's. So may the line-up, where the crystals hardly bond.", "In r²SCAN's narrower gaps the two crystals' bands overlap, so charge that passes between them may make the offsets too small.", "The joined cell has rearranged, moving an atom of Sr in Sr₂Ge by 1.8 Å, and another search could end elsewhere."]}, "run_times": ["structure search with the learned potential PET-MAD and D3 (204 atoms): 1,132 s on 16 vCPUs (AMD EPYC).", "r²SCAN+rVV10 potentials and edges of a bulk crystal in our DFT code, 2 runs (8 to 12 atoms): 7 to 8 s each on 16 vCPUs (AMD EPYC, Intel Xeon).", "HSE06 band edges of a bulk crystal in our DFT code, 2 runs (8 to 12 atoms): 5 to 15 s each on 16 vCPUs (AMD EPYC, Intel Xeon).", "r²SCAN+rVV10 relaxation of a slab in our DFT code, 3 runs (60 to 204 atoms): 92 to 1,462 s each on 16 vCPUs (AMD EPYC).", "r²SCAN+rVV10 single point of a slab in our DFT code, 3 runs (60 to 204 atoms): 74 to 529 s each on 16 vCPUs (AMD EPYC, Intel Xeon)."]}